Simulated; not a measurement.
{"what": "One Ar atom of 50 eV hits bare monoclinic HfO₂(-111), along the normal, as an ion from a plasma would", "aimed_at": "a point 0.1 Å from the highest Hf atom", "series": "Other records change one of the energy, the projectile, the angle, the aim and the surface.", "method": "Born–Oppenheimer dynamics on r²SCAN forces from plane-wave PAW DFT in VASP, at a cutoff of 400 eV, with the PAW files O_GW_new, Hf_sv_GW and Ar_GW, the Γ point, Gaussian smearing of 0.08 eV and no dipole correction. Our script moved the atoms by velocity Verlet, with a varying time step. The slab was relaxed in r²SCAN, to forces of 0.03 eV/Å, and starts at rest, with no thermal or zero-point motion. The Ar arrives as a neutral atom with 50 eV far from the surface, and stands for an ion that has been neutralised on its way in. The atoms at the slab's back are on weak springs, with friction and a mass of at least 16 daltons, so that they take up the shock as a deep solid would. Atoms over 4.6 Å to the side of the first contact have a weaker friction, which takes up what would have spread sideways, unless the projectile has touched them or they're off their sites. Spin-polarised states are tried as atoms come loose. They're also tried every 70 steps while a bond is broken. If a trial's state is lower, and the atom or group that gains the moment is loose, that gets the difference back as motion, having been pulled back by too high a state. Otherwise the difference is lost. Whatever comes clear of the slab is taken out of the cell, and its energy is corrected for the rest of its way by calculating it and the slab apart. The run ends 60 fs after the last atom had 1 eV or was on its way out, or at a limit of time or steps. It goes on for up to 510 fs after the hardest collision while a halogen, or a projectile heavier than He, is driven in and most of the energy is potential, since it may then rebound. If a bond has changed, an atom other than H is over 2 Å from its place, or the slab has gained or lost an atom, it's then relaxed with its back held, which is a sudden quench.", "surface": "The slab was cut from the bulk crystal, with 3 trilayers, of which the lowest is held. Its back is bare and relaxed. For this impact it was thickened by 3.2 Å of its crystal. The cell is Hf₄₈O₉₆, over 131 Å², and 12.0 Å thick. Here only 27 atoms count as its back, and the rest are free.", "known_errors": "This is one trajectory, and no yield or mean. The first collision changes smoothly with the aim and the energy, but what leaves and what damage stays can change wholly with a shift of a few tenths of an Å, as a real surface's vibrations would bring. The surface is undamaged, where one under a plasma is soon disordered. The electrons stay in their ground state, so an ion's neutralisation energy and any heating of the electrons are left out. Along the part of its path that lies no more than 1 Å outside the slab, Lindhard and Scharff's formula puts the projectile's loss to them at 0.8 eV (2% of its energy), which is only a rough guide for so slow an atom, and ignores the slab's gap, which should lessen it. The usual cells' sizes and frictions were tested with the learned potential NEP89 and a ZBL repulsion, on 780 impacts of Ar at 25 to 75 eV on 13 surfaces, against cells of about 800 to 1,500 atoms, which for the amorphous ones were wider but no deeper. The projectile's fate was the same in 97%, and the energy that it kept differed by a mean 0.4% of the impact's. Where either cell lost an atom off its top, both lost as many in about 70%. The counts of broken bonds differed by 28% of their mean. This sort of impact hasn't been checked against measurements.", "depths": "Depths count down from the host's top, which is the highest atom of its own elements in the slab at rest, outside any loose molecule, and are negative above that. Bonds are judged by distance.", "first_atoms_near_the_line_of_flight_in_r²SCAN": [{"atom": "O", "depth_Å": 0.0, "off_the_line_by_Å": 1.69, "bonded_to": "2 Hf", "its_shortest_bond_Å": 1.97, "Bader_charge_e": -1.19}, {"atom": "Hf", "depth_Å": 0.9, "off_the_line_by_Å": 0.1, "bonded_to": "6 O", "its_shortest_bond_Å": 1.97, "Bader_charge_e": 2.62}, {"atom": "O", "depth_Å": 2.5, "off_the_line_by_Å": 1.15, "bonded_to": "3 Hf", "its_shortest_bond_Å": 2.0, "Bader_charge_e": -1.28}, {"atom": "O", "depth_Å": 2.18, "off_the_line_by_Å": 1.94, "bonded_to": "4 Hf", "its_shortest_bond_Å": 2.11, "Bader_charge_e": -1.36}], "outcome_in_r²SCAN": "The Ar is reflected, and keeps 21.73 eV (43.5% of its energy). Nothing else leaves within 508 fs. No bond is left broken or new.", "the_trajectory_in_r²SCAN": {"fs": 508, "steps": 208, "the_projectile's_greatest_depth_Å": -0.4, "its_closest_approaches_Å": {"Hf": 1.37, "O": 1.92}, "what_came_clear": [{"what": "Ar", "through": "the top", "clear_after_fs": 52, "kinetic_energy_far_away_eV": 21.73, "degrees_from_the_normal": 9, "turned_by_degrees": 171, "cost_of_the_rest_of_its_way_when_taken_out_eV": 0.03}], "greatest_kinetic_energy_of_one_of_the_slab's_atoms_eV": {"O": {"in_the_trajectory": 4.61, "from_a_head-on_collision_of_two_free_atoms": 40.84}, "Hf": {"in_the_trajectory": 24.76, "from_a_head-on_collision_of_two_free_atoms": 29.89}}, "where_the_energy_is_at_the_end_eV": {"the_motion_of_all_that_left": 21.73, "the_motion_of_all_that_stayed": 9.45, "potential_energy": 8.25, "taken_up_by_friction": 11.41, "lost_by_the_total's_error": -0.84}, "some_steps": {"columns": ["fs", "the projectile's depth, Å", "its kinetic energy, eV", "its nearest atom, Å", "the slab's kinetic energy, eV", "the potential energy, eV"], "rows": [[0.8, -3.52, 50.02, "O 3.90", 0.0, -0.02], [5.0, -2.87, 50.04, "O 3.33", 0.0, -0.03], [9.2, -2.22, 49.95, "O 2.79", 0.0, 0.06], [13.4, -1.57, 49.0, "O 2.32", 0.02, 0.98], [17.7, -0.93, 41.08, "Hf 1.83", 0.26, 8.55], [22.8, -0.42, 2.25, "Hf 1.37", 6.76, 41.36], [26.8, -0.54, 11.96, "Hf 1.66", 22.41, 15.54], [33.8, -1.2, 21.2, "O 2.54", 24.97, 4.19], [40.2, -1.84, 21.69, "O 2.90", 22.74, 5.94], [46.5, -2.48, 21.77, "O 3.32", 20.69, 7.92], [89.0, null, null, null, 10.96, 17.69], [507.9, null, null, null, 9.45, 8.25]]}}, "the_hardest_collision": {"about": "The step with the greatest force on the projectile, before anything had left. Its potential energy counts from the slab at rest and the projectile far away, and is a single point in each method on r²SCAN's structures.", "fs": 22.8, "depth_Å": -0.42, "nearest_atom": "Hf", "distance_Å": 1.37, "r²SCAN_force_eV_per_Å": 148.4, "the_projectile's_kinetic_energy_eV": 2.25, "potential_energy_eV": {"r²SCAN": 41.36, "r²SCAN+rVV10": 41.19, "PBEsol": 40.24, "RPBE": 42.17}, "the_methods'_spread": "1.93 eV, which is 4% of the impact's energy"}, "starting_structure": {"about": "36 atoms at and beneath the first contact, relaxed in r²SCAN. All places are in Cartesian Å, with x and y from the aim, and z from the host's top. The line of flight crosses x = y = 0 at z = -0.90.", "cell": [[11.87, 0.0, 0.0], [-4.945, 11.033, 0.0], [0.0, 0.0, 26.0]], "r²SCAN_gap_on_these_k-points_eV": 4.42, "atoms": ["O 1.43 -0.90 0.00", "O -4.18 2.77 0.00", "O -1.24 1.86 -0.44", "O 4.37 -1.82 -0.44", "O -1.31 -1.90 -0.56", "O 4.96 1.78 -0.56", "O -0.65 5.46 -0.56", "Hf -0.09 -0.03 -0.90", "O 1.19 1.65 -0.96", "O -5.07 -2.03 -0.96", "O 1.32 -3.39 -1.17", "O -4.29 0.29 -1.17", "O 1.98 3.97 -1.17", "Hf -0.04 3.39 -1.18", "Hf -0.70 -3.96 -1.18", "Hf 2.52 -1.72 -1.43", "Hf -3.09 1.96 -1.43", "Hf -3.16 -1.50 -1.48", "Hf 3.10 2.18 -1.48", "O 3.52 0.17 -1.97", "O -2.08 3.85 -1.97", "O -2.74 -3.51 -1.97", "O -1.94 0.07 -2.18", "O 0.83 -0.79 -2.50", "O 0.01 3.03 -3.14", "O -0.65 -4.32 -3.14", "O 2.71 2.11 -3.54", "O -3.55 -1.57 -3.54", "O 2.85 -1.68 -3.76", "O -2.75 2.00 -3.76", "Hf 3.87 0.24 -4.08", "O -1.13 -1.82 -4.22", "Hf -2.24 0.02 -4.30", "Hf 0.82 -1.23 -4.49", "O -0.31 0.59 -4.62", "Hf 0.96 2.17 -4.77"]}, "run_times": ["r²SCAN relaxation in VASP (144 atoms): 2,528 s on 32 vCPUs (Intel Xeon).", "single points of a free atom or molecule in VASP, in several spin states (r²SCAN) (1 atoms): 32 s on 16 vCPUs (AMD EPYC).", "a leg of a r²SCAN trajectory in VASP, 3 runs (145 atoms): 5,457 to 7,430 s each on 32 vCPUs (AMD EPYC, Intel Xeon).", "single points in VASP (r²SCAN, r²SCAN+rVV10, PBEsol, RPBE), 2 runs (144 to 145 atoms): 563 to 798 s each on 32 vCPUs (AMD EPYC, Intel Xeon).", "single points of a free atom or molecule in VASP, in several spin states (r²SCAN, r²SCAN+rVV10, PBEsol, RPBE) (1 atoms): 54 s on 16 vCPUs (AMD EPYC).", "r²SCAN single point in VASP, with Bader's charges by critic2 (144 atoms): 340 s on 32 vCPUs (Intel Xeon)."]}